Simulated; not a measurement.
{"series": "Adsorption of light diatomic gases on β-Si₃N₄(0001) with 6.0 OH and 6.0 NH per nm²", "what_changes": "the molecule", "about": "These values are gathered from the members' own records, and the series may have further members that aren't given here. A pair of members is compared in the methods that have both. The methods disagree on it if two put it in opposite orders, each by more than any stated margin, and it's otherwise too close to tell if one is within that margin. Signs are counted likewise. A percentage is null where the mean size is within the margin. Agreement between methods doesn't show that they're right.", "quantities": [{"quantity": "adsorption energy, in eV", "methods_and_checks": ["Plane-wave PAW DFT, with one adsorbate in a periodic slab's cell. A learned potential proposed the poses, r²SCAN+rVV10 relaxed the best, and the other functionals took its lowest structure, which they relaxed again on metals and left as it was elsewhere, so another form may be lower in them. Each value is for the lowest structure found in which the adsorbate stays whole, counted from the clean slab and the free adsorbate, and is negative for binding. A member that reacted in every start, or in effect in its lowest structure, is missing. Reactions weren't searched for and no barrier was calculated, so a member with no remark on a lower product may be only metastable too. Members can also differ in their cell, as each one's coverage shows, and unlike surfaces in their slab's thickness and in how fully they're ended."], "members": [{"member": "H2", "note": "0.7 per nm²; no bond to the surface; counted from a metastable form of the clean slab; its class is unchecked against measurements", "r²SCAN+rVV10": -0.07, "rev-vdW-DF2": -0.07, "RPBE-D3": -0.09, "HSE06-D3": -0.09, "ωB97M-V": -0.08}, {"member": "N2", "note": "0.7 per nm²; no bond to the surface; counted from a metastable form of the clean slab; its class is unchecked against measurements", "r²SCAN+rVV10": -0.16, "rev-vdW-DF2": -0.13, "RPBE-D3": -0.15, "HSE06-D3": -0.16, "ωB97M-V": -0.16}, {"member": "CO", "note": "0.7 per nm²; no bond to the surface; counted from a metastable form of the clean slab; its class is unchecked against measurements", "r²SCAN+rVV10": -0.19, "rev-vdW-DF2": -0.16, "RPBE-D3": -0.17, "HSE06-D3": -0.2, "ωB97M-V": -0.19}, {"member": "NO", "note": "0.7 per nm²; hydrogen-bonded; counted from a metastable form of the clean slab; its class is unchecked against measurements", "r²SCAN+rVV10": -0.23, "rev-vdW-DF2": -0.18, "RPBE-D3": -0.17, "HSE06-D3": -0.18, "ωB97M-V": -0.2}, {"member": "O2", "note": "0.7 per nm²; no bond to the surface; counted from a metastable form of the clean slab; its class is unchecked against measurements", "r²SCAN+rVV10": -0.16, "rev-vdW-DF2": -0.11, "RPBE-D3": -0.1, "HSE06-D3": -0.11, "ωB97M-V": -0.15}], "agreement": {"margin": 0.05, "all methods": {"on_each_member's_sign": {"agree": 5, "disagree": 0}, "on_each_pair's_order": {"agree": 3, "disagree": 0, "too_close_to_tell": 7}}, "rev-vdW-DF2 against r²SCAN+rVV10": {"on_each_member's_sign": {"agree": 5, "disagree": 0}, "on_each_pair's_order": {"agree": 4, "disagree": 0, "too_close_to_tell": 6}, "mean_difference": 0.032, "mean_absolute_difference_as_percent_of_the_mean_size": 19.8, "mean_absolute_difference_in_changes_between_members_as_percent_of_their_mean_size": 34.3}, "RPBE-D3 against r²SCAN+rVV10": {"on_each_member's_sign": {"agree": 5, "disagree": 0}, "on_each_pair's_order": {"agree": 4, "disagree": 0, "too_close_to_tell": 6}, "mean_difference": 0.026, "mean_absolute_difference_as_percent_of_the_mean_size": 21.0, "mean_absolute_difference_in_changes_between_members_as_percent_of_their_mean_size": 60.0}, "HSE06-D3 against r²SCAN+rVV10": {"on_each_member's_sign": {"agree": 5, "disagree": 0}, "on_each_pair's_order": {"agree": 4, "disagree": 0, "too_close_to_tell": 6}, "mean_difference": 0.014, "mean_absolute_difference_as_percent_of_the_mean_size": 16.0, "mean_absolute_difference_in_changes_between_members_as_percent_of_their_mean_size": 57.1}, "ωB97M-V against r²SCAN+rVV10": {"on_each_member's_sign": {"agree": 5, "disagree": 0}, "on_each_pair's_order": {"agree": 4, "disagree": 0, "too_close_to_tell": 6}, "mean_difference": 0.006, "mean_absolute_difference_as_percent_of_the_mean_size": 6.2, "mean_absolute_difference_in_changes_between_members_as_percent_of_their_mean_size": 25.7}}}]}